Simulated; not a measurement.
{"formula": "CuRuF7", "space_group": "Imma", "property": "surface energy and band edges", "of": {"face": "(0 3 1)", "terminations": ["F, with 2 F (out of 3 F) at 0.13 Å, Ru at 1.16 Å, 2 F (out of 3 F) at 2.20 Å, F at 2.33 Å, F at 2.51 Å, 2 Cu (out of Cu2Ru) at 2.78 Å, F at 3.06 Å, F at 3.24 Å, 2 F (out of 3 F) at 3.37 Å and Ru at 4.41 Å beneath it as cut", "2 F, with F (out of 3 F) at 0.74 Å, Ru (out of Cu2Ru) at 1.29 Å, F (out of 3 F) at 1.83 Å, 2 F at 2.57 Å, 2 F at 3.24 Å, F (out of 3 F) at 3.98 Å and F at 4.26 Å beneath it as cut"]}, "method": {"name": "r²SCAN on a slab", "program": "dft"}, "notes": ["The cut isn't flat, but goes round some atoms.", "The cut breaks 7.3 Cu–F (2.07 to 2.11 Å) bonds per nm², for the two new faces together.", "The slab's two sides differ, so its energy and stress are their means, and any pair of numbers is in the order of the terminations.", "The slab is bare and stoichiometric. A learned potential (PET-OMat) chose its cut.", "The remaining notes are on the crystal's structure and ground state.", "r²SCAN can choose the wrong magnetic order, or give one to a crystal that really has none."], "caution": "Some of these results are doubtful; see the notes after them.", "structure": {"cell": {"a": 7.013, "b": 11.051, "c": 6.851}, "sites": [["Cu", "4c", 0.25, 0.25, 0.25], ["Ru", "4a", 0, 0, 0], ["F", "4e", 0, 0.25, 0.3334], ["F", "8h", 0, 0.0315, 0.7361], ["F", "16j", 0.1894, 0.1193, 0.0385]], "relaxed_in": "r²SCAN", "starting_structure": "a guess, made by putting other elements into another crystal's structure, and relaxing or resizing it with learned potentials", "slab": {"atoms": 108, "thickness_A": 19.5, "surface_cell": {"a": 7.01, "b": 12.2, "gamma": 107.1}}}, "values": {"mean_surface_energy_J_per_m2": null, "ionisation_energy_eV": null, "electron_affinity_eV": null}, "ground_state": {"method": "r²SCAN", "program": "dft", "energy_above_hull_meV_per_atom": 0, "magnetic_order": "antiferromagnetic"}, "notes_on_the_results": {"notes": ["As cut, the slab has an electric field inside, from a polar cut or from charge that passes between its sides, and it wasn't relaxed. Another termination of this face needn't have one. Such a field tilts a slab's levels, and makes its energy depend on its thickness. So its figures are unreliable, and none is given as a value.", "The remaining notes are on the crystal's structure and ground state.", "In its magnetic order, a distortion strains the crystal by up to 0.7% and shifts atoms by up to 0.03 Å, which is averaged out in the structure that is given.", "Without a U, the gap in r²SCAN of a compound with moments on an open d shell can be several times too narrow.", "The ground state leaves out spin–orbit coupling, which is strong on Ru, and can change or remove the moments, and with them the order and any gap."], "on_the_method": {"known_error": "None applies, since it gives no value."}}, "run_times": {"this_property": ["The learned potential PET-OMat, first guess at the structure, which DFT may not use (18 atoms): 15 s on 4 vCPUs (Intel Xeon).", "The learned potential PET-OMat, screening and relaxations of candidate slabs, 7 runs: from 66 s (at most 96 atoms, 1 face) to 6.7 min (at most 96 atoms, 12 faces) on 16 vCPUs, summing to 17 min.", "r²SCAN single point, 32 runs (spin-polarised): from 9 s (18 atoms, 45 k-points) to 39 min (90 atoms, 64 k-points, cell with vacuum) on 16 vCPUs, summing to 3.9 h.", "r²SCAN single point (108 atoms, 40 k-points, spin-polarised, cell with vacuum): 16 min on 32 vCPUs (Intel Xeon).", "r²SCAN relaxation in a fixed cell, 2 runs (9 k-points, spin-polarised, cell with vacuum): 3.4 min (54 atoms, 11 steps) and 8.3 min (90 atoms, 8 steps) on 16 vCPUs (Intel Xeon).", "r²SCAN single point with band energies (90 atoms, 16 k-points, bands at 20 k-points, spin-polarised, cell with vacuum): 7.1 min on 16 vCPUs (Intel Xeon).", "r²SCAN single point with band energies (18 atoms, 3×3×3 k-mesh, bands at 1 k-point, spin-polarised): 35 s on 4 vCPUs (Intel Xeon).", "HSE06 single point with band energies (18 atoms, 3×3×3 k-mesh, bands at 4 k-points, spin-polarised): 67 s on 16 vCPUs (Intel Xeon).", "HSE06 single point (54 atoms, 9 k-points, spin-polarised, cell with vacuum): 6.4 min on 16 vCPUs (Intel Xeon).", "Together these used 82 vCPU-hours.", "These runs were for 9 cuts of its faces together."]}}